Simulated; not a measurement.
{"property": "how strain changes a point defect's energies", "host": "zircon-type HfSiO4", "formula": "HfSiO4", "defect": "B on a site of Si paired with P on a site of Si", "symbol": "B_Si–P_Si", "method": "Plane-wave PAW DFT, in a supercell of 180 sites with one k-point away from Γ, Gaussian smearing of 0.01 eV and no symmetry, at 0 K and without vibrations, dispersion or spin–orbit coupling. Each charge starts from its own lowest site, structure and spin, which a search of many sites, rebonded shapes and random moves had found in r²SCAN and HSE06, without strain and with an older build. HSE06 relaxed the atoms to 0.005 eV/Å without strain, and to 0.01 at each strain of the series. DD-r²SCAN, r²SCAN and HSEsol each moved the atoms again, without strain. Each method has its own lattice and elastic constants, and its cutoff's middle is 510 eV in HSE06, 570 eV in DD-r²SCAN, 570 eV in r²SCAN and 570 eV in HSEsol. DD-r²SCAN is a dielectric-dependent global hybrid on r²SCAN, whose 26.9% of exact exchange is the inverse of r²SCAN's optical permittivity. Each relaxed cell was searched for lower electronic states, with an open shell's net spin held. A strained one starts from the unstrained structure and magnetic order, so another form may come lower under strain. Dipoles come from the stress less the perfect supercell's, averaged over the defect's own symmetry. Charged formation energies have Kumagai and Oba's correction, with r²SCAN's static permittivity and its slope in the strain. Their dipoles take the band edge's own slope, in place of the program's estimated offset.", "known_error": "Against measurements, and as a share of their mean size, HSE06 missed the volumes of 12 dopants in Si, Ge, GaAs and diamond by 20% on average, the pressure shifts of 16 levels in Si, Ge, GaAs and InP by 19%, and the traceless dipoles of 6 defects in Si and diamond by 26%, with every clear sign right. Most of those levels' shifts are largely the band's own. No other host was checked, and so no oxide or nitride.", "definitions": "Strain and stress are positive in tension. The conventional cell's a lies along x and its b in the plane of x and y, and tensors are listed as xx, yy, zz, yz, xz and xy. The elastic dipole is minus the formation energy's slope in the strain, with the atoms' chemical potentials fixed. The relaxation volume is that energy's slope in the pressure, where 1 Å³ is 6.24 meV/GPa. It's the crystal's change of volume at a fixed number of sites. An atom's listed neighbours are only its nearest, and may leave out bonds that are over about a tenth longer. A charged defect's values depend on where its electrons go, and have the Fermi level tied to the valence band's top unless they name the conduction band. Where a strain splits either edge, dipoles and slopes take its mean, while the series takes the highest valence state and the lowest conduction one. Under biaxial strain the crystal is a film on the named plane with a free face, and under uniaxial stress a bar along the named direction with free sides, both by linear elasticity. Slopes are for the printed orientation under each equivalent plane or direction. The series takes at each sign the one that lowers the energy most, as if the defect could turn. Each charge is oriented and turned by itself, so the difference of two charges' printed slopes needn't be a level's. The values hold only for the printed form and its copies under the host's symmetry. Any form on an unlike site or along an unlike bond wasn't strained, though it can lie close in energy and have slopes of the other sign.", "notes": ["At the charge -2: In the search this pair lay above its separated parts at every Fermi level, so it isn't bound, and would last only while they can't move.", "By the search it can also take the charge -4 and +2, at which it wasn't strained.", "All the methods share a supercell and k-point that needn't have the host's symmetry. Where an unpaired electron has nearly equal orbitals to choose from, that can pick one or turn the dipole.", "r²SCAN has no value for the charge +1, since its spin was shared out differently."], "host_crystal": {"space_group": "I4_1/amd", "a_b_c_Å": {"HSE06": [6.591, 6.591, 5.958], "DD-r²SCAN": [6.552, 6.552, 5.937], "r²SCAN": [6.581, 6.581, 5.971], "HSEsol": [6.547, 6.547, 5.927]}, "volume_per_atom_Å3": {"HSE06": 10.78, "DD-r²SCAN": 10.62, "r²SCAN": 10.78, "HSEsol": 10.58}, "bulk_modulus_GPa": {"HSE06": 231, "DD-r²SCAN": 248, "r²SCAN": 235, "HSEsol": 244}, "elastic_constants_in_HSE06_GPa": {"C11": 438, "C12": 66, "C13": 155, "C33": 507, "C44": 116, "C66": 53}, "band_gap_eV": {"HSE06": 7.24, "DD-r²SCAN": 8.67, "r²SCAN": 5.99, "HSEsol": 7.25}, "gap_under_pressure_meV_per_GPa": {"HSE06": 24.6, "DD-r²SCAN": 24.3, "r²SCAN": 24.8, "HSEsol": 22.5}, "dipole_to_add_per_unit_charge_for_the_conduction_band_in_HSE06_eV": [5.8, 5.8, 5.3, 0.0, 0.0, 0.0]}, "states": [{"charge": 1, "net_spin_μB": 1, "structure_in_HSE06": {"point_group_within_0.04_Å": "m", "in_words": "One B has 3 O at 1.45 to 1.46 Å and 1 O at 1.62 Å, and lies 0.20 Å from a site of Si, which in the perfect crystal has 4 neighbours at a mean 1.62 Å. One P has 4 O at 1.53 Å, and lies on a site of Si, which in the perfect crystal has 4 neighbours at a mean 1.62 Å. The largest moments, in μB, are 0.80 on O.", "nearest_atoms_Å": ["P 0.00 1.57 -0.71", "B 0.00 -1.57 0.71", "O -1.14 -1.67 -0.19", "O 1.14 -1.68 -0.19", "O 0.00 -0.56 1.76", "O 0.00 0.40 -1.70", "O 0.00 2.74 -1.69", "O 1.17 1.57 0.28", "O -1.18 1.57 0.28", "O 0.00 -2.87 1.68"]}, "Bader_charges_and_volumes_in_HSE06": "B +2.42 e and 1.3 Å³; P +3.89 e and 2.7 Å³; the perfect host's Hf +2.85 e and 9.4 Å³; the perfect host's O -1.54 e and 13.1 Å³; the perfect host's Si +3.30 e and 2.8 Å³", "elastic_dipole_eV": {"HSE06": [-11.1, -5.0, -20.1, -0.9, 0.0, 0.0], "DD-r²SCAN": [-12.0, -4.9, -20.3, -1.2, 0.0, 0.0], "HSEsol": [-11.7, -6.0, -20.9, -0.6, 0.0, 0.0]}, "relaxation_volume_Å3": {"HSE06": -7.4, "DD-r²SCAN": -7.2, "HSEsol": -7.6}, "relaxation_volume_with_the_Fermi_level_at_the_conduction_band_Å3": {"HSE06": -3.5, "DD-r²SCAN": -3.3, "HSEsol": -4.0}, "slopes_of_the_formation_energy": {"meV_per_%_of_biaxial_strain": {"(0 0 1)": {"HSE06": 39, "DD-r²SCAN": 45, "HSEsol": 49}}, "meV_per_%_of_strain_under_uniaxial_stress": {"[1 0 0]": {"HSE06": 50, "DD-r²SCAN": 59, "HSEsol": 53}, "[0 1 0]": {"HSE06": -13, "DD-r²SCAN": -16, "HSEsol": -6}}}}, {"charge": 0, "net_spin_μB": 0, "structure_in_HSE06": {"point_group_within_0.1_Å": "m", "in_words": "One P has 4 O at 1.53 Å, and lies on a site of Si, which in the perfect crystal has 4 neighbours at a mean 1.62 Å. One B has 4 O at 1.50 to 1.51 Å, and lies on a site of Si, which in the perfect crystal has 4 neighbours at a mean 1.62 Å.", "nearest_atoms_Å": ["B 1.65 0.00 0.75", "P -1.65 0.00 -0.75", "O 2.78 0.00 1.73", "O 1.65 -1.14 -0.23", "O 0.49 0.00 1.72", "O 1.65 1.14 -0.23", "O -0.49 0.00 -1.74", "O -1.65 -1.18 0.24", "O -2.83 0.00 -1.74", "O -1.65 1.18 0.24"]}, "Bader_charges_and_volumes_in_HSE06": "P +3.90 e and 2.7 Å³; B +2.42 e and 1.3 Å³", "elastic_dipole_eV": {"HSE06": [-10.4, -10.0, -20.2, 0.0, 0.1, 0.0], "DD-r²SCAN": [-11.1, -10.8, -21.1, 0.0, 0.0, 0.0], "r²SCAN": [-10.6, -10.3, -20.0, 0.0, 0.0, 0.0], "HSEsol": [-11.2, -10.9, -20.9, 0.0, 0.0, 0.0]}, "relaxation_volume_Å3": {"HSE06": -8.6, "DD-r²SCAN": -8.6, "r²SCAN": -8.6, "HSEsol": -8.7}, "slopes_of_the_formation_energy": {"meV_per_%_of_biaxial_strain": {"(0 0 1)": {"HSE06": 81, "DD-r²SCAN": 91, "r²SCAN": 84, "HSEsol": 93}}, "meV_per_%_of_strain_under_uniaxial_stress": {"[1 0 0]": {"HSE06": 41, "DD-r²SCAN": 45, "r²SCAN": 42, "HSEsol": 46}, "[0 1 0]": {"HSE06": 37, "DD-r²SCAN": 41, "r²SCAN": 38, "HSEsol": 42}}}}, {"charge": -2, "net_spin_μB": 0, "structure_in_HSE06": {"point_group_within_0.1_Å": "1", "in_words": "One B has 4 O at 1.48 to 1.51 Å, and lies on a site of Si, which in the perfect crystal has 4 neighbours at a mean 1.62 Å. One P lies between the sites, with 3 O at 1.56 to 1.58 Å and 1 Si at 2.30 Å. A site of Si, which in the perfect crystal has 4 neighbours at a mean 1.62 Å, is empty, with 4 O at 1.58 to 1.77 Å from its middle.", "nearest_atoms_Å": ["P 0.67 1.11 -0.81", "B -0.33 -2.20 1.15", "O -0.32 -1.09 2.13", "O -0.34 -3.36 2.12", "O -1.47 -2.21 0.17", "O 0.82 -2.20 0.17", "O 0.89 1.11 0.72", "O -0.21 2.28 -1.42", "O -0.21 -0.06 -1.41", "O -1.62 1.09 0.87", "Si 2.76 1.09 -1.77"]}, "Bader_charges_and_volumes_in_HSE06": "B +2.42 e and 1.3 Å³; P +2.37 e and 7.0 Å³", "elastic_dipole_eV": {"HSE06": [-2.0, -1.7, 1.8, -0.4, 0.8, 0.1], "DD-r²SCAN": [-2.9, -2.0, 1.4, -0.4, 1.0, 0.0], "r²SCAN": [-2.5, -1.8, 1.7, -0.4, 0.9, 0.0], "HSEsol": [-3.5, -2.5, 0.7, -0.4, 1.0, 0.0]}, "relaxation_volume_Å3": {"HSE06": -0.7, "DD-r²SCAN": -1.0, "r²SCAN": -0.9, "HSEsol": -1.4}, "relaxation_volume_with_the_Fermi_level_at_the_conduction_band_Å3": {"HSE06": -8.6, "DD-r²SCAN": -8.8, "r²SCAN": -8.8, "HSEsol": -8.6}, "slopes_of_the_formation_energy": {"meV_per_%_of_biaxial_strain": {"(0 0 1)": {"HSE06": 48, "DD-r²SCAN": 58, "r²SCAN": 54, "HSEsol": 64}}, "meV_per_%_of_strain_under_uniaxial_stress": {"[1 0 0]": {"HSE06": 25, "DD-r²SCAN": 32, "r²SCAN": 29, "HSEsol": 35}, "[0 1 0]": {"HSE06": 21, "DD-r²SCAN": 23, "r²SCAN": 22, "HSEsol": 25}}}}], "levels": [{"transition": "(+1/0)", "above_the_valence_band_eV": {"HSE06": 0.95, "DD-r²SCAN": 1.75, "HSEsol": 0.86}, "growth_of_its_distance_from_the_valence_band_meV_per_GPa": {"HSE06": -7, "DD-r²SCAN": -9, "HSEsol": -7}, "growth_of_its_distance_from_the_conduction_band_meV_per_GPa": {"HSE06": 32, "DD-r²SCAN": 33, "HSEsol": 29}}, {"transition": "(0/-2)", "above_the_valence_band_eV": {"HSE06": 6.0, "DD-r²SCAN": 6.95, "r²SCAN": 5.12, "HSEsol": 6.08}, "growth_of_its_distance_from_the_valence_band_meV_per_GPa": {"HSE06": 25, "DD-r²SCAN": 24, "r²SCAN": 24, "HSEsol": 23}, "growth_of_its_distance_from_the_conduction_band_meV_per_GPa": {"HSE06": 0, "DD-r²SCAN": 1, "r²SCAN": 1, "HSEsol": 0}}], "agreement_of_the_methods": "Each of the defect's volumes and slopes has 3 to 4 methods. Of the 17 that aren't close to zero, they agree on every sign, and their range is a median 14% of the largest size. They agree on the order of the charges' volumes.", "series_in_HSE06": {"hydrostatic_pressure": {"volume_change_%": [-1.5, 0.0, 1.5], "pressure_GPa": [3.61, 0.0, -3.33], "band_gap_eV": [7.323, 7.238, 7.152], "charge_+1": {"change_in_formation_energy_meV": [-165, 0, 153], "the_same_at_the_conduction_band_meV": [-80, 0, 67], "mean_distance_from_B_to_its_4_nearest_O_Å": [1.489, 1.496, 1.503], "mean_distance_from_P_to_its_4_nearest_O_Å": [1.53, 1.534, 1.537]}, "charge_0": {"change_in_formation_energy_meV": [-193, 0, 179], "mean_distance_from_P_to_its_4_nearest_O_Å": [1.529, 1.533, 1.537], "mean_distance_from_B_to_its_4_nearest_O_Å": [1.497, 1.504, 1.51]}, "charge_-2": {"change_in_formation_energy_meV": [-31, 0, 5], "mean_distance_from_B_to_its_4_nearest_O_Å": [1.494, 1.501, 1.507], "mean_distance_from_P_to_its_3_nearest_O_Å": [1.567, 1.571, 1.575]}, "(+1/0)_above_the_valence_band_eV": [0.916, 0.945, 0.971], "(0/-2)_above_the_valence_band_eV": [6.078, 5.997, 5.91]}, "biaxial_strain_on_(0 0 1)": {"strain_%": [-2.0, -1.0, 0.0, 1.0, 2.0], "stress_GPa": [-9.11, -4.33, 0.0, 3.88, 7.31], "volume_change_per_unit_strain": 1.39, "band_gap_eV": [7.374, 7.32, 7.238, 7.15, 7.062], "rise_of_the_valence_top_beyond_its_mean_slope_meV": [-2, 1, 0, 5, 11], "charge_+1": {"change_in_formation_energy_meV": [-133, -50, 0, 28, 31], "the_same_at_the_conduction_band_meV": [2, 32, 0, -60, -146], "mean_distance_from_B_to_its_4_nearest_O_Å": [1.488, 1.492, 1.496, 1.498, 1.499], "mean_distance_from_P_to_its_4_nearest_O_Å": [1.528, 1.531, 1.534, 1.536, 1.537]}, "charge_0": {"change_in_formation_energy_meV": [-224, -96, 0, 66, 103], "mean_distance_from_P_to_its_4_nearest_O_Å": [1.527, 1.53, 1.533, 1.535, 1.537], "mean_distance_from_B_to_its_4_nearest_O_Å": [1.494, 1.499, 1.504, 1.507, 1.51]}, "charge_-2": {"change_in_formation_energy_meV": [-166, -70, 0, 24, 10], "mean_distance_from_B_to_its_4_nearest_O_Å": [1.491, 1.496, 1.501, 1.504, 1.507], "mean_distance_from_P_to_its_3_nearest_O_Å": [1.565, 1.568, 1.571, 1.574, 1.577]}, "(+1/0)_above_the_valence_band_eV": [0.855, 0.899, 0.945, 0.983, 1.017], "(0/-2)_above_the_valence_band_eV": [6.026, 6.01, 5.997, 5.976, 5.951]}, "uniaxial_stress_along_[1 0 0]_unless_another_is_named": {"strain_%": [-1.0, 0.0, 1.0], "stress_GPa": [-4.05, 0.0, 3.74], "volume_change_per_unit_strain": 0.66, "band_gap_eV": [7.277, 7.238, 7.197], "charge_+1": {"direction": ["[1 0 0]", null, "[0 1 0]"], "change_in_formation_energy_meV": [-56, 0, -18], "the_same_at_the_conduction_band_meV": [-17, 0, -60], "mean_distance_from_B_to_its_4_nearest_O_Å": [1.495, 1.496, 1.498], "mean_distance_from_P_to_its_4_nearest_O_Å": [1.533, 1.534, 1.535]}, "charge_0": {"direction": ["[1 0 0]", null, "[0 1 0]"], "change_in_formation_energy_meV": [-46, 0, 30], "mean_distance_from_P_to_its_4_nearest_O_Å": [1.532, 1.533, 1.534], "mean_distance_from_B_to_its_4_nearest_O_Å": [1.502, 1.504, 1.505]}, "charge_-2": {"direction": ["[1 0 0]", null, "[0 1 0]"], "change_in_formation_energy_meV": [-38, 0, 15], "mean_distance_from_B_to_its_4_nearest_O_Å": [1.499, 1.501, 1.503], "mean_distance_from_P_to_its_3_nearest_O_Å": [1.57, 1.571, 1.573]}, "(+1/0)_above_the_valence_band_eV": [0.954, 0.945, 0.994], "(0/-2)_above_the_valence_band_eV": [6.001, 5.997, 5.99]}}, "run_times": ["HSE06 relaxation and search for lower states of the perfect supercell, in the DFT code (180 atoms): 38 s on one H200.", "HSE06 relaxation and search for lower states, in the DFT code, 3 runs (180 atoms): 44 to 49 s each on one H100.", "HSE06 relaxations and searches for lower states under strain of the perfect supercell, in the DFT code, 4 runs (180 atoms): 69 to 143 s each on one H200.", "HSE06 relaxations and searches for lower states under strain, in the DFT code, 3 runs (180 atoms): 281 to 315 s each on one H100.", "DD-r²SCAN relaxation and search for lower states of the perfect supercell, in the DFT code (180 atoms): 55 s on one H200.", "DD-r²SCAN relaxation and search for lower states, in the DFT code, 3 runs (180 atoms): 65 to 96 s each on one H100.", "r²SCAN relaxation and search for lower states of the perfect supercell, in the DFT code (180 atoms): 201 s on 16 vCPUs (AMD EPYC).", "r²SCAN relaxation and search for lower states, in the DFT code, 3 runs (180 atoms): 269 to 722 s each on 16 vCPUs (AMD EPYC 9755, Intel Xeon 6975P-C).", "HSEsol relaxation and search for lower states of the perfect supercell, in the DFT code (180 atoms): 69 s on one H100.", "HSEsol relaxation and search for lower states, in the DFT code, 3 runs (180 atoms): 59 to 63 s each on one H100."]}